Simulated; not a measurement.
{"series": "A film of Hf₀.₅Zr₀.₅O₂, 8 cation planes thick, at the polar bulk's lattice, between Si-ended CoSi₂(001) electrodes", "what_changes": "the film's phase, on a face of the fluorite's cube", "about": "These values are gathered from the members' own records, and the series may have further members that aren't given here. A pair of members is compared in the methods that have both. The methods disagree on it if two put it in opposite orders, each by more than any stated margin, and it's otherwise too close to tell if one is within that margin. Signs are counted likewise. A percentage is null where the mean size is within the margin. Agreement between methods doesn't show that they're right.", "quantities": [{"quantity": "the mean of the two faces' electron barriers, with HSE06's band edges, in eV", "methods_and_checks": ["Each is a shorted, periodic stack at 0 K, relaxed in r²SCAN+rVV10 in VASP from one domain, with interfaces that the learned potential PET-MAD proposed. The other methods are single points on that structure. The electrodes are strained onto the film, by amounts and in cells that can differ between members. An alloy is one ordered arrangement. A stack with an electrode of pure Fe, Co or Ni has collinear spin, and any other has no spin, even if it's magnetic. A barrier is the distance from the Fermi level to the film's band edge, extrapolated to its outermost cations along the straight line of the electrostatic potential at its middle's atoms, whose slope is the field. In a polar (001) fluorite that line is fitted with a tail from each face, which falls to 31% a plane, so its field is the one that the middle would have without the faces' distortions. The values with HSE06's edges are r²SCAN+rVV10's, moved by HSE06's shift of the edge in the film's bulk, so for one bulk their changes are r²SCAN+rVV10's own. These ideal interfaces miss our marks against measured ones, which are rough, oxidised and full of defects. Our 52 barriers with HSE06's edges are a mean of 0.6 eV (28%) off, counting three that we couldn't calculate as wholly wrong, and their changes between electrodes 0.47 eV (94%), with 71% of signs right. In GaN the Fermi level always came out too near the valence band, by up to 1.2 eV. In our own tests, HSE06 in the whole stack differed from its edges alone by a mean of 0.15 eV, and by up to 0.7 (25%). An electrode twice as thick moved two stacks' barriers by up to 0.07 eV (3%), and Quantum ESPRESSO matched VASP's PBEsol barriers to a mean of 0.01 eV (under 1%). Faces of nearly the same energy can have very different barriers, and the search can miss a lower one. Between HfO₂, Hf₀.₅Zr₀.₅O₂ and ZrO₂ on one electrode, beyond the usual shift between those films, 30% of the barriers differed by over 0.25 eV (14% of their mean), and the worst by 2.5 eV, which can reverse the change on switching. So such a difference may come from the face that was found, and not from the film or electrode."], "members": [{"member": "monoclinic (P2₁/c)", "HSE06's edges on r²SCAN+rVV10's line-up": 1.16}, {"member": "polar (Pca2₁)", "HSE06's edges on r²SCAN+rVV10's line-up": 1.95}]}, {"quantity": "the mean of the two faces' electron barriers, in eV", "methods_and_checks": ["Each is a shorted, periodic stack at 0 K, relaxed in r²SCAN+rVV10 in VASP from one domain, with interfaces that the learned potential PET-MAD proposed. The other methods are single points on that structure. The electrodes are strained onto the film, by amounts and in cells that can differ between members. An alloy is one ordered arrangement. A stack with an electrode of pure Fe, Co or Ni has collinear spin, and any other has no spin, even if it's magnetic. A barrier is the distance from the Fermi level to the film's band edge, extrapolated to its outermost cations along the straight line of the electrostatic potential at its middle's atoms, whose slope is the field. In a polar (001) fluorite that line is fitted with a tail from each face, which falls to 31% a plane, so its field is the one that the middle would have without the faces' distortions. These ideal interfaces miss our marks against measured ones, which are rough, oxidised and full of defects. Our 52 barriers with HSE06's edges are a mean of 0.6 eV (28%) off, counting three that we couldn't calculate as wholly wrong, and their changes between electrodes 0.47 eV (94%), with 71% of signs right. In GaN the Fermi level always came out too near the valence band, by up to 1.2 eV. In our own tests, HSE06 in the whole stack differed from its edges alone by a mean of 0.15 eV, and by up to 0.7 (25%). An electrode twice as thick moved two stacks' barriers by up to 0.07 eV (3%), and Quantum ESPRESSO matched VASP's PBEsol barriers to a mean of 0.01 eV (under 1%). Faces of nearly the same energy can have very different barriers, and the search can miss a lower one. Between HfO₂, Hf₀.₅Zr₀.₅O₂ and ZrO₂ on one electrode, beyond the usual shift between those films, 30% of the barriers differed by over 0.25 eV (14% of their mean), and the worst by 2.5 eV, which can reverse the change on switching. So such a difference may come from the face that was found, and not from the film or electrode."], "members": [{"member": "monoclinic (P2₁/c)", "r²SCAN+rVV10": 0.76, "PBEsol": 0.57, "LDA": 0.49, "RPBE": 0.66, "TASK": 1.13}, {"member": "polar (Pca2₁)", "r²SCAN+rVV10": 1.53, "PBEsol": 1.29, "LDA": 1.21, "RPBE": 1.36, "TASK": 1.88}], "agreement": {"margin": 0.05, "all methods": {"on_each_member's_sign": {"agree": 2, "disagree": 0}, "on_each_pair's_order": {"agree": 1, "disagree": 0}}, "PBEsol against r²SCAN+rVV10": {"on_each_member's_sign": {"agree": 2, "disagree": 0}, "on_each_pair's_order": {"agree": 1, "disagree": 0}, "mean_difference": -0.215, "mean_absolute_difference_as_percent_of_the_mean_size": 18.8, "mean_absolute_difference_in_changes_between_members_as_percent_of_their_mean_size": 6.5}, "LDA against r²SCAN+rVV10": {"on_each_member's_sign": {"agree": 2, "disagree": 0}, "on_each_pair's_order": {"agree": 1, "disagree": 0}, "mean_difference": -0.295, "mean_absolute_difference_as_percent_of_the_mean_size": 25.8, "mean_absolute_difference_in_changes_between_members_as_percent_of_their_mean_size": 6.5}, "RPBE against r²SCAN+rVV10": {"on_each_member's_sign": {"agree": 2, "disagree": 0}, "on_each_pair's_order": {"agree": 1, "disagree": 0}, "mean_difference": -0.135, "mean_absolute_difference_as_percent_of_the_mean_size": 11.8, "mean_absolute_difference_in_changes_between_members_as_percent_of_their_mean_size": 9.1}, "TASK against r²SCAN+rVV10": {"on_each_member's_sign": {"agree": 2, "disagree": 0}, "on_each_pair's_order": {"agree": 1, "disagree": 0}, "mean_difference": 0.36, "mean_absolute_difference_as_percent_of_the_mean_size": 31.4, "mean_absolute_difference_in_changes_between_members_as_percent_of_their_mean_size": 2.6}}}]}